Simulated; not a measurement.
{"series": "Wet etching of Si(OH)₂F–OSiH₃ by OH⁻", "what_changes": "the number of explicit waters", "about": "These values are gathered from the members' own records, and the series may have further members that aren't given here. A pair of members is compared in the methods that have both. The methods disagree on it if two put it in opposite orders, each by more than any stated margin, and it's otherwise too close to tell if one is within that margin. Signs are counted likewise. A percentage is null where the mean size is within the margin. Agreement between methods doesn't show that they're right.", "quantities": [{"quantity": "the free-energy barrier at 25 °C, in kJ/mol, as the largest rise from the separate reactants, their complex or an intermediate", "methods_and_checks": ["Each cluster is a free molecule, whose name gives the bond that breaks after a dash, or as atoms 1 and 2 of its SMILES, and one step's rate isn't a film's etch rate. The functionals' values are def2-TZVPD single points by PySCF 2.15.1, in SMD water unless another continuum is named, on B3LYP-D4's structures, which a learned potential proposed, and with B3LYP-D4's vibrations. Any CCSD(T) is Psi4 1.11's DLPNO, with MP2's correction to the basis limit and ωB97M-V's solvation. The separate reactants are the cluster alone, and the etchant with its waters, each at 1 mol/L but for water, which is pure. Every method's barrier is along the path whose top is the lowest found by ωB97M-V, though it may start from a minimum beside that path, and every method's highest free energy is on that same path, which needn't be the lowest by the other methods. These calculations missed their check against measurements. ωB97M-V's barriers are 13 kJ/mol (17%) off on average for molecules in water, and order 49 of 53 clearly different pairs rightly, but its differences are about as far off as the measured ones are large. Against films' etch rates it's 27 kJ/mol (30%) off for Si, Ge and their compounds, and 44 (54%) too low for metals' oxides. It orders only 24 of 35 clear pairs of films rightly, and wrongly makes nitride faster than silica in dilute HF, and Ge slower than Si in H₂O₂.", {"for": ["no further water molecules", "1 further water molecule"], "about": "The continuum alone hydrates a small ion too weakly, so with few waters the separate reactants lie too high, by tens of kJ/mol where there are none, and the levels above them are too low. The barrier can still be much higher, with so little water to carry a proton or hydrate the group that leaves."}, "Water's own path also runs in such a bath, so a barrier above water's doesn't mean that this etchant slows the step."], "members": [{"member": "no further water molecules", "note": "Associative.", "ωB97M-V": 53.4, "PBE0-D3(BJ)": 58.5, "r²SCAN-D4": 55.0, "LC-ωPBE-D3(BJ)": 57.9, "CCSD(T)": 57.5, "ωB97M-V in C-PCM": 49.0}, {"member": "1 further water molecule", "note": "Associative.", "ωB97M-V": 48.2, "PBE0-D3(BJ)": 52.4, "r²SCAN-D4": 47.8, "LC-ωPBE-D3(BJ)": 50.0, "CCSD(T)": 52.6, "ωB97M-V in C-PCM": 43.6}, {"member": "2 further water molecules", "note": "Associative.", "ωB97M-V": 55.9, "PBE0-D3(BJ)": 59.3, "r²SCAN-D4": 52.6, "LC-ωPBE-D3(BJ)": 58.2, "CCSD(T)": 61.7, "ωB97M-V in C-PCM": 50.8}, {"member": "3 further water molecules", "note": "Associative.", "ωB97M-V": 53.9, "PBE0-D3(BJ)": 58.6, "r²SCAN-D4": 52.4, "LC-ωPBE-D3(BJ)": 55.2, "CCSD(T)": 58.8, "ωB97M-V in C-PCM": 46.3}, {"member": "4 further water molecules", "note": "Associative.", "ωB97M-V": 60.3, "PBE0-D3(BJ)": 63.0, "r²SCAN-D4": 58.5, "LC-ωPBE-D3(BJ)": 61.5, "CCSD(T)": 65.8, "ωB97M-V in C-PCM": 50.5}, {"member": "6 further water molecules", "note": "Associative.", "ωB97M-V": 58.7, "PBE0-D3(BJ)": 59.1, "r²SCAN-D4": 51.3, "LC-ωPBE-D3(BJ)": 57.4, "ωB97M-V in C-PCM": 57.0}], "agreement": {"margin": 4.0, "all methods": {"on_each_member's_sign": {"agree": 6, "disagree": 0}, "on_each_pair's_order": {"agree": 4, "disagree": 1, "too_close_to_tell": 10}}, "PBE0-D3(BJ) against ωB97M-V": {"on_each_member's_sign": {"agree": 6, "disagree": 0}, "on_each_pair's_order": {"agree": 7, "disagree": 0, "too_close_to_tell": 8}, "mean_difference": 3.42, "mean_absolute_difference_as_percent_of_the_mean_size": 6.2, "mean_absolute_difference_in_changes_between_members_as_percent_of_their_mean_size": 38.6}, "r²SCAN-D4 against ωB97M-V": {"on_each_member's_sign": {"agree": 6, "disagree": 0}, "on_each_pair's_order": {"agree": 6, "disagree": 0, "too_close_to_tell": 9}, "mean_difference": -2.13, "mean_absolute_difference_as_percent_of_the_mean_size": 4.8, "mean_absolute_difference_in_changes_between_members_as_percent_of_their_mean_size": 68.9}, "LC-ωPBE-D3(BJ) against ωB97M-V": {"on_each_member's_sign": {"agree": 6, "disagree": 0}, "on_each_pair's_order": {"agree": 6, "disagree": 0, "too_close_to_tell": 9}, "mean_difference": 1.63, "mean_absolute_difference_as_percent_of_the_mean_size": 3.8, "mean_absolute_difference_in_changes_between_members_as_percent_of_their_mean_size": 41.8}, "ωB97M-V in C-PCM against ωB97M-V": {"on_each_member's_sign": {"agree": 6, "disagree": 0}, "on_each_pair's_order": {"agree": 7, "disagree": 0, "too_close_to_tell": 8}, "mean_difference": -5.53, "mean_absolute_difference_as_percent_of_the_mean_size": 10.0, "mean_absolute_difference_in_changes_between_members_as_percent_of_their_mean_size": 64.5}, "CCSD(T) against ωB97M-V": {"on_each_member's_sign": {"agree": 5, "disagree": 0}, "on_each_pair's_order": {"agree": 7, "disagree": 0, "too_close_to_tell": 3}, "mean_difference": 4.94, "mean_absolute_difference_as_percent_of_the_mean_size": 9.1, "mean_absolute_difference_in_changes_between_members_as_percent_of_their_mean_size": 16.9}}}, {"quantity": "the path's highest free energy above the separate reactants at 25 °C, in kJ/mol", "methods_and_checks": ["Each cluster is a free molecule, whose name gives the bond that breaks after a dash, or as atoms 1 and 2 of its SMILES, and one step's rate isn't a film's etch rate. The functionals' values are def2-TZVPD single points by PySCF 2.15.1, in SMD water unless another continuum is named, on B3LYP-D4's structures, which a learned potential proposed, and with B3LYP-D4's vibrations. Any CCSD(T) is Psi4 1.11's DLPNO, with MP2's correction to the basis limit and ωB97M-V's solvation. The separate reactants are the cluster alone, and the etchant with its waters, each at 1 mol/L but for water, which is pure. Every method's barrier is along the path whose top is the lowest found by ωB97M-V, though it may start from a minimum beside that path, and every method's highest free energy is on that same path, which needn't be the lowest by the other methods. These calculations missed their check against measurements. ωB97M-V's barriers are 13 kJ/mol (17%) off on average for molecules in water, and order 49 of 53 clearly different pairs rightly, but its differences are about as far off as the measured ones are large. Against films' etch rates it's 27 kJ/mol (30%) off for Si, Ge and their compounds, and 44 (54%) too low for metals' oxides. It orders only 24 of 35 clear pairs of films rightly, and wrongly makes nitride faster than silica in dilute HF, and Ge slower than Si in H₂O₂.", {"for": ["no further water molecules", "1 further water molecule"], "about": "The continuum alone hydrates a small ion too weakly, so with few waters the separate reactants lie too high, by tens of kJ/mol where there are none, and the levels above them are too low. The barrier can still be much higher, with so little water to carry a proton or hydrate the group that leaves."}, "Water's own path also runs in such a bath, so a barrier above water's doesn't mean that this etchant slows the step."], "members": [{"member": "no further water molecules", "ωB97M-V": -13.1, "PBE0-D3(BJ)": -11.7, "r²SCAN-D4": -18.4, "LC-ωPBE-D3(BJ)": -7.2, "CCSD(T)": -8.9, "ωB97M-V in C-PCM": -38.6}, {"member": "1 further water molecule", "ωB97M-V": 5.2, "PBE0-D3(BJ)": 6.9, "r²SCAN-D4": -0.4, "LC-ωPBE-D3(BJ)": 11.1, "CCSD(T)": 9.7, "ωB97M-V in C-PCM": -13.5}, {"member": "2 further water molecules", "ωB97M-V": 19.8, "PBE0-D3(BJ)": 21.4, "r²SCAN-D4": 12.8, "LC-ωPBE-D3(BJ)": 25.7, "CCSD(T)": 25.4, "ωB97M-V in C-PCM": 6.3}, {"member": "3 further water molecules", "ωB97M-V": 26.9, "PBE0-D3(BJ)": 28.7, "r²SCAN-D4": 19.8, "LC-ωPBE-D3(BJ)": 32.9, "CCSD(T)": 34.0, "ωB97M-V in C-PCM": 17.1}, {"member": "4 further water molecules", "ωB97M-V": 32.7, "PBE0-D3(BJ)": 30.2, "r²SCAN-D4": 26.2, "LC-ωPBE-D3(BJ)": 36.6, "CCSD(T)": 41.7, "ωB97M-V in C-PCM": 18.8}, {"member": "6 further water molecules", "ωB97M-V": 32.2, "PBE0-D3(BJ)": 28.9, "r²SCAN-D4": 19.3, "LC-ωPBE-D3(BJ)": 36.6, "ωB97M-V in C-PCM": 25.7}], "agreement": {"margin": 4.0, "all methods": {"on_each_member's_sign": {"agree": 5, "disagree": 1}, "on_each_pair's_order": {"agree": 12, "disagree": 1, "too_close_to_tell": 2}}, "PBE0-D3(BJ) against ωB97M-V": {"on_each_member's_sign": {"agree": 6, "disagree": 0}, "on_each_pair's_order": {"agree": 12, "disagree": 0, "too_close_to_tell": 3}, "mean_difference": 0.117, "mean_absolute_difference_as_percent_of_the_mean_size": 9.5, "mean_absolute_difference_in_changes_between_members_as_percent_of_their_mean_size": 12.1}, "r²SCAN-D4 against ωB97M-V": {"on_each_member's_sign": {"agree": 5, "disagree": 0, "too_close_to_tell": 1}, "on_each_pair's_order": {"agree": 13, "disagree": 0, "too_close_to_tell": 2}, "mean_difference": -7.4, "mean_absolute_difference_as_percent_of_the_mean_size": 34.2, "mean_absolute_difference_in_changes_between_members_as_percent_of_their_mean_size": 13.6}, "LC-ωPBE-D3(BJ) against ωB97M-V": {"on_each_member's_sign": {"agree": 6, "disagree": 0}, "on_each_pair's_order": {"agree": 12, "disagree": 0, "too_close_to_tell": 3}, "mean_difference": 5.33, "mean_absolute_difference_as_percent_of_the_mean_size": 24.6, "mean_absolute_difference_in_changes_between_members_as_percent_of_their_mean_size": 4.7}, "ωB97M-V in C-PCM against ωB97M-V": {"on_each_member's_sign": {"agree": 5, "disagree": 1}, "on_each_pair's_order": {"agree": 13, "disagree": 0, "too_close_to_tell": 2}, "mean_difference": -14.7, "mean_absolute_difference_as_percent_of_the_mean_size": 67.7, "mean_absolute_difference_in_changes_between_members_as_percent_of_their_mean_size": 38.5}, "CCSD(T) against ωB97M-V": {"on_each_member's_sign": {"agree": 5, "disagree": 0}, "on_each_pair's_order": {"agree": 10, "disagree": 0}, "mean_difference": 6.08, "mean_absolute_difference_as_percent_of_the_mean_size": 31.1, "mean_absolute_difference_in_changes_between_members_as_percent_of_their_mean_size": 10.8}}}]}